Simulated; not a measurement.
{"formula": "FrY(BH4)4", "space_group": "I4_1/a", "property": "orbital make-up of the electronic states", "method": {"name": "r²SCAN, with Löwdin's projections of the states", "program": "our DFT code", "known_error": "In our tests on 61 crystals, our DFT code and VASP agreed within 0.05 eV on a centre and 1 point on a share nine times in ten, but another choice of orbitals often changes a share by 10 to 60% of itself, and typically moves a centre by 0.1 eV, or by 0.3 for an early metal's d and 0.7 for a metal's p."}, "notes": ["Our DFT code projects the states on free atoms' orbitals, made orthogonal by Löwdin's method, and our own script averages over energy, so counts and shares are approximate.", "A shell's centre is the mean energy of the middle 80% of its filled states, over all its element's atoms, and its marks are the means around their 10% and 90% points. Its count includes its share of the bonds, so a formally empty shell has one too.", "Energies are from the valence-band top, and states are counted down to −12 eV, or −17 for Y 4d and B 2p. A shell may have gaps between its marks, so its centre is a mean and needn't be a level. Weight in a distant band can pull a mark far out, and the centre too.", "The shares of the highest filled and the lowest empty state are means over any states that are degenerate with them. Those within 0.3 eV can differ, since a flatter band nearby can outweigh that state.", "The rest of the states lies in shells that aren't named, such as most elements' outer s, or in no orbital, as between the atoms. Most metals' empty p shells aren't projected on, so their neighbours' counts and shares take in part of that weight.", "The d shell of Y is wide enough to take in part of the neighbours' states, so its weight in the filled states can be too high.", "The values leave out spin–orbit coupling.", "The remaining notes are on the crystal's structure and ground state.", "Nearly all the compounds of Fr from which the hull is built are copies of like elements' compounds, so a missing competing phase is likelier than usual.", "The gap in r²SCAN is typically 20 to 30% too narrow, by our tests."], "values": {"filled_shells": {"Y 4d": {"electrons_per_atom": 1.6, "centre_eV": -1.8, "lower_mark_eV": -6.0, "upper_mark_eV": -0.7}, "B 2p": {"electrons_per_atom": 2.7, "centre_eV": -0.79, "lower_mark_eV": -1.5, "upper_mark_eV": -0.1}, "H 1s": {"electrons_per_atom": 1.0, "centre_eV": -1.97, "lower_mark_eV": -6.2, "upper_mark_eV": -0.2}}, "shares_within_0.3_eV_of_the_valence_band_top_percent": {"H 1s": 51, "B 2p": 47, "the rest": 2}, "shares_within_0.3_eV_of_the_conduction_band_bottom_percent": {"Y 4d": 57, "B 2p": 17, "H 1s": 13, "the rest": 13}, "shares_of_the_highest_filled_state_percent": {"H 1s": 52, "B 2p": 46, "the rest": 2}, "shares_of_the_lowest_empty_state_percent": {"Y 4d": 52, "B 2p": 21, "H 1s": 17, "the rest": 10}}, "structure": {"origin_choice": 2, "cell": {"a": 7.598, "c": 19.006}, "sites": [["Fr", "4a", 0, 0.25, 0.125], ["Y", "4b", 0, 0.25, 0.625], ["B", "16f", 0.1091, -0.0015, 0.6954], ["H", "16f", 0.0458, 0.4681, 0.7091], ["H", "16f", 0.1156, 0.4678, 0.3684], ["H", "16f", 0.1159, 0.4446, 0.5444], ["H", "16f", 0.1277, 0.0849, 0.9792]], "relaxed_in": "r²SCAN", "starting_structure": "a guess, made by putting other elements into another crystal's structure, with its cell estimated from like compounds, by learned potentials and a fit to DFT's volumes"}, "ground_state": {"method": "r²SCAN", "program": "our DFT code", "energy_above_hull_meV_per_atom": 0, "magnetic_order": "none"}, "run_times": {"this_property": ["Our DFT code, r²SCAN single point with density of states (44 atoms, 4×4×4 k-mesh, 8×8×8 k-mesh for the density of states): 57 s on 16 vCPUs (Intel Xeon)."]}}